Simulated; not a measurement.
{"property": "local vibrational modes of a defect", "host": "zinc-blende AlAs", "formula": "AlAs", "defect": "C on a site of As paired with an interstitial H", "symbol": "C_As–H_i", "charge": "0", "space_group_of_the_host": "F-43m", "series": ["Local modes of an interstitial H paired with another defect, in zinc-blende AlAs", "Local modes of C_As–H_i in zinc-blende AlAs, by charge", "Local modes of C_As–H_i(0) across hosts"], "method": "Every value is calculated by DFT, and not measured, in the plane-wave PAW program VASP 6.6.1, and is in the meta-GGA r²SCAN unless it's under another method's name. The cell has 64 sites, on the lattice of r²SCAN in our DFT code, with a shifted 2×2×2 k-mesh, a cutoff of 500 eV and the PAW files Al, As_GW, C_GW_new and H_GW. Each run began with a rough one in PBEsol. The form and spin that it starts from were the lowest at this charge in HSE06, in a search of many sites, shapes and spins in our DFT code, on an earlier build, in which this charge is stable for some Fermi levels. That leaves out states whose carrier spreads into the host's bands. Such a search misses a lower form in about 4% of cases. r²SCAN relaxed that start, and moved each light atom (H#2 and C#1) by ±0.02 Å along three axes. The other force constants began as the perfect supercell's in r²SCAN, with guessed springs for new bonds. Those that a local mode needs were then calculated, by further moves along it, until at least 95% of it lay along calculated moves. That analysis is by our own code. To compare methods, r²SCAN, the screened hybrid HSE06 and the GGAs PBEsol and RPBE were each set to relax the defect in a cell of 64 sites with one k-point, and to move it there along the highest of those modes, up to three (only the highest of a degenerate set), allowing for a small change in their shape. All keep that one lattice. Each method's own would change its values. A stretch's anharmonic levels solve Schrödinger's equation on r²SCAN's curve along that mode alone. That leaves out its coupling to bends, rotation and the neighbours' own motion, which matters most for H between two atoms or in a strong hydrogen bond. There is no dispersion term, spin–orbit coupling, temperature or zero-point expansion of the lattice.", "lab_check": "For modes of H, r²SCAN passed a check against 43 measured lines, mostly stretches, in Si, Ge, III–V and II–VI compounds and oxides. Taking the anharmonic fundamental where one is given, it was 3.3% off on average and 12% at worst, and its changes between defects in one host were 15% off, with the right sign in all 61 that were over 3%. Ten of those stretches have only a harmonic value, which was 5% too high on average. With the same anharmonic shifts, HSE06 was about 4% off (mostly too high), PBEsol 6% (mostly too low) and RPBE 3%. For modes of heavier atoms, r²SCAN passed a check against 45 measured lines in semiconductors, with none in an oxide. It found no mode for one. Its harmonic values of the rest were 2.0% off on average and 9% at worst, and its changes between defects in one host were 8% off, with the right sign in 269 of the 270 that were over 3%. HSE06 was about 2% off, and PBEsol and RPBE 3 to 4% too low. Over both H and heavier atoms, 45 isotope shifts were 4.6% off. Most of the measured lines were read in abstracts, reviews and tables, and no mode in a gap of the host's bands was among them.", "known_error": "No larger cell was tried in this host. In silicon, a cell of this size with this k-mesh mostly gave wavenumbers up to 3% lower than one of 216 sites, and another structure for H beside Pt or Ag. Harder PAW files at 950 eV changed 115 defects' modes by 0.5% on average and 7% at most. Moving every atom changed three defects' by at most 0.2%. A mode near a band's edge can count as local in one cell and not in another, and one can be missed if it's weakly localised, above all in a gap, or if it lies mostly on a displaced neighbour. Under 1,000 cm⁻¹ HSE06's values, which come from its forces, are now and then rough. ", "definitions": "A local mode here lies outside the perfect crystal's phonon bands (over 1% above their top, or in a gap and 2.5% clear of them), and has at least 30% of its kinetic energy on the light atoms and their neighbours. The defect's other atoms may have modes of their own, which are given apart, and only where they were calculated and lie over 2% above the bands. The point group is that of the atoms within about 3 Å of the defect, to 0.05 Å. Modes that it makes degenerate are given as one, at their mean, since the cell's shape and its k-points can split them, and can lower the point group too. Wavenumbers are harmonic unless they're called anharmonic, and are for each element's commonest isotope. Whether a mode shows in infrared absorption or Raman scattering isn't calculated. A light atom's force constants and own wavenumbers are with every other atom held, along its three principal axes, and aren't lines of a spectrum. Its quartiles are those of the wavenumbers among which its kinetic energy along that axis is shared once all atoms move. Inside the host's bands these are rough, since they rest mostly on the perfect crystal's force constants, and are no sharp lines. A small v is a vacancy.", "structure_in_r²SCAN": {"shape": "One C lies 0.34 Å from a 4-fold site of As, with 1 H at 1.13 Å and 3 Al at 2.02 Å. One H lies between the sites, with 1 C at 1.13 Å and 4 Al at 2.14 to 2.54 Å. Those two atoms are 1.13 Å apart.", "point_group": "C3v", "atoms_Å": {"C#1": "0.000 0.000 0.000", "H#2": "0.650 0.651 -0.651", "Al#3": "1.326 -1.078 1.078", "Al#4": "-1.078 -1.077 -1.327", "Al#5": "-1.078 1.327 1.077", "As#6": "0.172 -2.629 2.629", "As#7": "-2.629 -2.629 -0.173", "As#8": "-2.629 0.173 2.628", "As#9": "0.162 2.950 2.575", "As#10": "0.162 -2.575 -2.950", "As#11": "2.950 0.162 2.575"}, "largest_force_left_eV/Å": 0.008}, "electrons_in_r²SCAN": {"net_spin_μB": 0, "least_gap_within_one_spin_at_the_k_point_eV": 2.1, "energies_of_other_net_spins_above_it_unrelaxed_with_64_sites_and_one_k_point_eV": {"2 μB": 2.01}}, "top_of_the_host's_phonon_bands_in_r²SCAN": "404 cm⁻¹, from the force constants of a perfect cell of 216 sites. Those lack the long-range field of the longest longitudinal optical waves, which may lie higher, or in a gap. Without that field a gap among the optical bands can also close, and a mode in it then isn't listed.", "local_modes": [{"r²SCAN_wavenumber_cm⁻¹": 2692, "degeneracy": 1, "lies": "567% above the host's phonon bands", "motion": "It mainly stretches C#1–H#2.", "shares_of_its_kinetic_energy": {"H#2": 0.93, "C#1": 0.07}, "moves_for_a_longest_of_1": {"C#1": "-0.05 -0.05 0.05", "H#2": "0.58 0.58 -0.58"}, "changes_of_bonds_with_those_moves": {"C#1–H#2": 1.08}, "direction_of_H#2's_move": "0° from a ⟨111⟩ direction", "isotopes_in_r²SCAN": [{"change": "D in place of H at H#2", "wavenumber_cm⁻¹": 1971, "shift_cm⁻¹": -721.4, "ratio_of_H's_to_D's": 1.366}, {"change": "¹³C in place of ¹²C at C#1", "wavenumber_cm⁻¹": 2685, "shift_cm⁻¹": -7.2}], "anharmonic_in_r²SCAN": {"fundamental_cm⁻¹": 2545, "change_from_the_harmonic_%": -5.4, "first_overtone_cm⁻¹": 4953, "fundamental_with_D_cm⁻¹": 1892, "ratio_of_H's_to_D's": 1.346, "change_in_C#1–H#2_in_Å_and_energy_in_eV": ["-0.295 2.113", "-0.148 0.372", "0.000 0.000", "0.148 0.201", "0.295 0.611", "0.443 1.083", "0.591 1.604"]}, "by_method_with_64_sites_and_one_k_point_cm⁻¹": {"r²SCAN": 2716, "HSE06": 2815, "PBEsol": 2708, "RPBE": 2724}, "methods'_range_as_%_of_their_mean": 3.9}, {"r²SCAN_wavenumber_cm⁻¹": 688, "degeneracy": 2, "split_in_this_cell_into_cm⁻¹": [690, 686], "lies": "70% above the host's phonon bands", "shares_of_its_kinetic_energy": {"C#1": 0.59, "H#2": 0.33, "Al#3": 0.03, "Al#4": 0.03, "Al#5": 0.03}, "isotopes_in_r²SCAN": [{"change": "D in place of H at H#2", "wavenumber_cm⁻¹": 656, "shift_cm⁻¹": -32.3, "ratio_of_H's_to_D's": 1.049}, {"change": "¹³C in place of ¹²C at C#1", "wavenumber_cm⁻¹": 673, "shift_cm⁻¹": -15.1}], "by_method_with_64_sites_and_one_k_point_cm⁻¹": {"r²SCAN": 699, "HSE06": 716, "PBEsol": 677, "RPBE": 692}, "methods'_range_as_%_of_their_mean": 5.6}, {"r²SCAN_wavenumber_cm⁻¹": 563, "degeneracy": 2, "split_in_this_cell_into_cm⁻¹": [566, 560], "lies": "39% above the host's phonon bands", "motion": "H#2 moves across its bond to C#1: a bend, or wag.", "shares_of_its_kinetic_energy": {"H#2": 0.56, "C#1": 0.21, "Al#5": 0.07, "Al#3": 0.07, "Al#4": 0.07}, "isotopes_in_r²SCAN": [{"change": "D in place of H at H#2", "wavenumber_cm⁻¹": 448, "shift_cm⁻¹": -115.2, "ratio_of_H's_to_D's": 1.257}, {"change": "¹³C in place of ¹²C at C#1", "wavenumber_cm⁻¹": 558, "shift_cm⁻¹": -5.3}], "by_method_with_64_sites_and_one_k_point_cm⁻¹": {"r²SCAN": 564, "HSE06": 575, "PBEsol": 557, "RPBE": 562}, "methods'_range_as_%_of_their_mean": 3.2}, {"r²SCAN_wavenumber_cm⁻¹": 488, "degeneracy": 1, "lies": "21% above the host's phonon bands", "shares_of_its_kinetic_energy": {"C#1": 0.54, "Al#4": 0.13, "Al#3": 0.13, "Al#5": 0.12, "H#2": 0.04}, "moves_for_a_longest_of_1": {"C#1": "0.57 0.58 -0.58", "H#2": "0.53 0.58 -0.52", "Al#3": "0.05 -0.22 0.22", "Al#4": "-0.23 -0.23 -0.05", "Al#5": "-0.22 0.05 0.22"}, "changes_of_bonds_with_those_moves": {"C#1–Al#3": 0.51, "C#1–Al#4": 0.51, "C#1–Al#5": 0.5}, "direction_of_C#1's_move": "0° from a ⟨111⟩ direction", "isotopes_in_r²SCAN": [{"change": "D in place of H at H#2", "wavenumber_cm⁻¹": 479, "shift_cm⁻¹": -9.4, "ratio_of_H's_to_D's": 1.02}, {"change": "¹³C in place of ¹²C at C#1", "wavenumber_cm⁻¹": 478, "shift_cm⁻¹": -10.1}]}, {"r²SCAN_wavenumber_cm⁻¹": 311, "degeneracy": 2, "split_in_this_cell_into_cm⁻¹": [312, 311], "lies": "in the gap between the host's phonon bands, from 217 to 329 cm⁻¹", "motion": "It's mostly a motion of other atoms, with under a tenth of its kinetic energy on H#2 and C#1.", "shares_of_its_kinetic_energy": {"Al#4": 0.23, "Al#3": 0.21, "Al#5": 0.2}}, {"r²SCAN_wavenumber_cm⁻¹": 308, "degeneracy": 2, "split_in_this_cell_into_cm⁻¹": [308, 308], "lies": "in the gap between the host's phonon bands, from 217 to 329 cm⁻¹", "motion": "It's mostly a motion of other atoms, with under a tenth of its kinetic energy on H#2 and C#1.", "shares_of_its_kinetic_energy": {"Al#5": 0.24, "Al#3": 0.22, "Al#4": 0.19, "As#8": 0.05, "As#6": 0.04, "As#7": 0.04, "H#2": 0.03}, "isotopes_in_r²SCAN": [{"change": "D in place of H at H#2", "wavenumber_cm⁻¹": 301, "shift_cm⁻¹": -6.7, "ratio_of_H's_to_D's": 1.022}]}, {"r²SCAN_wavenumber_cm⁻¹": 295, "degeneracy": 1, "lies": "in the gap between the host's phonon bands, from 217 to 329 cm⁻¹", "shares_of_its_kinetic_energy": {"C#1": 0.2, "Al#3": 0.15, "Al#5": 0.15, "Al#4": 0.15, "As#7": 0.07, "As#8": 0.07, "As#6": 0.07}, "moves_for_a_longest_of_1": {"C#1": "0.59 0.57 -0.58", "H#2": "0.58 0.56 -0.55", "Al#3": "0.29 0.38 -0.35", "Al#4": "0.38 0.34 -0.29", "Al#5": "0.39 0.28 -0.34", "As#6": "-0.11 -0.14 0.14", "As#7": "-0.15 -0.15 0.11", "As#8": "-0.15 -0.11 0.15", "As#11": "-0.04 -0.02 -0.02"}, "isotopes_in_r²SCAN": [{"change": "¹³C in place of ¹²C at C#1", "wavenumber_cm⁻¹": 292, "shift_cm⁻¹": -2.5}]}, {"r²SCAN_wavenumber_cm⁻¹": 290, "degeneracy": 1, "lies": "in the gap between the host's phonon bands, from 217 to 329 cm⁻¹", "motion": "It's mostly a motion of other atoms, with under a tenth of its kinetic energy on H#2 and C#1.", "shares_of_its_kinetic_energy": {"Al#3": 0.25, "Al#4": 0.25, "Al#5": 0.24, "As#11": 0.04, "As#10": 0.04, "As#9": 0.04}, "moves_for_a_longest_of_1": {"Al#3": "-0.01 -0.72 -0.70", "Al#4": "-0.70 0.71 -0.02", "Al#5": "0.70 0.00 0.68", "As#9": "-0.13 -0.13 -0.13", "As#10": "0.13 -0.13 -0.13", "As#11": "0.14 0.13 0.14"}}, {"r²SCAN_wavenumber_cm⁻¹": 248, "degeneracy": 2, "split_in_this_cell_into_cm⁻¹": [248, 247], "lies": "in the gap between the host's phonon bands, from 217 to 329 cm⁻¹", "shares_of_its_kinetic_energy": {"Al#3": 0.14, "Al#4": 0.14, "Al#5": 0.14, "C#1": 0.1, "As#10": 0.05, "As#9": 0.05, "As#11": 0.04, "As#6": 0.03, "As#7": 0.03, "As#8": 0.03, "H#2": 0.02}, "isotopes_in_r²SCAN": [{"change": "D in place of H at H#2", "wavenumber_cm⁻¹": 244, "shift_cm⁻¹": -3.6, "ratio_of_H's_to_D's": 1.015}, {"change": "¹³C in place of ¹²C at C#1", "wavenumber_cm⁻¹": 246, "shift_cm⁻¹": -1.1}]}], "light_atoms_in_r²SCAN": [{"atom": "H#2", "neighbours_Å": {"C#1": 1.127}, "principal_axes": [{"axis": "-0.58 -0.58 0.58", "force_constant_eV/Å²": 25.0, "own_wavenumber_cm⁻¹": 2599, "quartiles_cm⁻¹": [2690, 2690, 2690]}, {"axis": "0.20 0.58 0.79", "force_constant_eV/Å²": 1.3, "own_wavenumber_cm⁻¹": 591, "quartiles_cm⁻¹": [570, 570, 690]}, {"axis": "-0.79 0.57 -0.22", "force_constant_eV/Å²": 1.24, "own_wavenumber_cm⁻¹": 579, "quartiles_cm⁻¹": [560, 560, 690]}], "harmonic_zero_point_energy_saved_by_D_meV": 66}, {"atom": "C#1", "neighbours_Å": {"H#2": 1.127, "Al#3": 2.021, "Al#4": 2.021, "Al#5": 2.021}, "principal_axes": [{"axis": "-0.58 -0.58 0.58", "force_constant_eV/Å²": 29.5, "own_wavenumber_cm⁻¹": 818, "quartiles_cm⁻¹": [330, 490, 490]}, {"axis": "-0.80 0.27 -0.53", "force_constant_eV/Å²": 15.7, "own_wavenumber_cm⁻¹": 596, "quartiles_cm⁻¹": [560, 690, 690]}, {"axis": "-0.15 0.77 0.62", "force_constant_eV/Å²": 15.7, "own_wavenumber_cm⁻¹": 596, "quartiles_cm⁻¹": [570, 690, 690]}]}], "bonds_by_method_with_64_sites_and_one_k_point_Å": {"C#1–H#2": {"r²SCAN": 1.124, "HSE06": 1.118, "PBEsol": 1.131, "RPBE": 1.126}}, "host_crystal": {"primitive_cell_Å": ["2.8394 -2.8394 0.0000", "-2.8394 0.0000 -2.8393", "2.8394 2.8394 0.0000"], "supercell_matrices": {"64 sites": [[-2, -4, -2], [-2, 0, 2], [-2, 0, -2]]}}, "run_times": ["r²SCAN relaxation, force constants and local modes, in VASP, in the small cell, on a 2×2×2 k-mesh (65 atoms): 7,343 s on 32 vCPUs (AMD EPYC).", "r²SCAN relaxation and displacements, in VASP, in the small cell (65 atoms): 608 s on 16 vCPUs (AMD EPYC).", "HSE06 relaxation and displacements, in VASP, in the small cell (65 atoms): 672 s on 32 vCPUs (AMD EPYC).", "PBEsol relaxation and displacements, in VASP, in the small cell (65 atoms): 179 s on 16 vCPUs (AMD EPYC).", "RPBE relaxation and displacements, in VASP, in the small cell (65 atoms): 157 s on 16 vCPUs (AMD EPYC).", "r²SCAN single point at another spin, in VASP, in the small cell (65 atoms): 228 s on 16 vCPUs (AMD EPYC)."]}